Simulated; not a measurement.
{"property": "nucleation of a metal on a surface: a small cluster, flat against heaped", "metal": "Mg", "atoms": 2, "substrate": "bare β-Si₃N₄(0001)", "series": ["Mg clusters on bare β-Si₃N₄(0001), by the number of atoms", "Clusters of 2 atoms on bare β-Si₃N₄(0001), by the metal", "Clusters of 2 Mg atoms, by the substrate"], "slab": "The slab was cut from the bulk crystal, with five atomic planes. Its lowest layers are held at the bulk's places, and their cut bonds are capped with H. Its top was annealed with the learned potential PET-MAD-S 1.6, and r²SCAN+rVV10 then chose among several forms. Its cell has 123 atoms. This is the cleaved face, whose threefold Si and twofold N atoms have states in the gap. The crystal's own narrow channels run straight through the slab, to its held back. So a structure in which the slab's atoms have moved far can count some of that gain as binding.", "method": "Plane-wave PAW DFT, with a dipole correction, a 2×2 k-mesh and 0.03 eV of Gaussian smearing, from which the energies are extrapolated to none. r²SCAN+rVV10 (cutoff 510 eV) chose the structures. PBEsol (510 eV) and rev-vdW-DF2 (510 eV) relaxed those again wherever they give a value, with no wider search. All are on r²SCAN+rVV10's lattice. HSE06+D3(BJ) (510 eV) gives single points on r²SCAN+rVV10's structures. In the DFT code each final energy had a search for lower electronic states with collinear spins, which doesn't try every magnetic order. There is no spin–orbit, zero-point or thermal term, and no vibrations were calculated. The free atom is in each method's lowest state, which needn't be the real atom's.", "search": "The learned potentials PET-MAD-S v1.6.0 and PET-OMat-S v1.0.0 (with D3) and a third one relaxed 406 random, grown and altered starts, some of them as deep as the lone adatom, and any that split or came within 4.3 Å of its periodic image was dropped. r²SCAN+rVV10 at 450 eV on a 1×1 k-mesh shifted off Γ began to relax 12 of their low structures, and went on with 6, of which 4 had the full settings. A potential also chose some of the relaxations' steps, but every structure here ends on DFT's own forces (at most 0.06 eV/Å, or 0.08 in the other relaxed methods). The lone adatom was relaxed from a structure that another search had found.", "definitions": "A cluster is heaped if an atom sits on top of others, or stands over 1.2 Å above one and clearly further from the slab, so an upright one counts. Any other is called flat, and can be tilted, puckered or even three-dimensional. Either may be a saddle. One under which a bond of the slab has parted counts apart, as reacted. Reactions, alloying and defects weren't searched for. But for their difference, the energies are of the lower of flat and heaped, and a positive binding is a gain.", "known_errors": "This method missed our own marks against measurements. In r²SCAN+rVV10, dimers' binding on metals had a median error of 47% (0.09 eV; always guessing the measured median gives 34%), too strong in 6 of 14, with the right sign in 10 of 11 changes over 0.1 eV. Lone atoms' binding, nearly all on metals, had a median error of 26% (0.53 eV; always guessing the measured median gives 15%), too strong in 21 of 26, with the right sign in 48 of 62 changes over 0.1 eV. Whether the flat cluster of six is the lower gave the observed wetting in 50 of 59 pairs, and wrongly said 'wets' in 9 and 'does not wet' in 0, while guessing that metals alone are wetted gets 50. No nitride, silica or passivated face was among these. A search of twice the effort from another seed, on 25 random pairs of this sort, ended over 0.1 eV lower for 8 of 129 structures and as much higher for 1 (by at most 1.2 eV, or 11% of that one's binding against free atoms). It found 6 forms that the first hadn't, and missed 3. With a denser mesh (and a metal one layer thicker) or a wider sheet, the binding per atom of 12 clusters of four against free atoms moved by at most 0.09 eV (2%). Heaped less flat moved by at most 0.11 eV (10% of its mean size), but for one case whose new search missed the lowest heap, by 2.0 eV.", "doubts": ["Some of these results are doubtful; see the notes after them."], "energies_eV": {"heaped less flat, for the whole cluster (positive if flat is lower)": {"r²SCAN+rVV10": 3.46, "PBEsol": 3.01, "HSE06+D3(BJ)": 3.31}, "binding per atom, against lone adatoms": {"r²SCAN+rVV10": -0.12, "PBEsol": 0.03, "rev-vdW-DF2": 0.07, "HSE06+D3(BJ)": -0.04}, "binding of the last atom, against a lone adatom": {"r²SCAN+rVV10": -0.23, "PBEsol": 0.05, "rev-vdW-DF2": 0.15, "HSE06+D3(BJ)": -0.08}, "energy per atom over the bulk metal": {"r²SCAN+rVV10": -1.69, "PBEsol": -1.46, "rev-vdW-DF2": -1.57}, "binding per atom, against free atoms": {"r²SCAN+rVV10": 3.51, "PBEsol": 3.18, "rev-vdW-DF2": 2.95, "HSE06+D3(BJ)": 3.46}}, "agreement_on_the_sign": {"heaped less flat, for the whole cluster (positive if flat is lower)": "all 3 methods agree", "binding per atom, against lone adatoms": "the methods disagree"}, "changes_of_form": ["In rev-vdW-DF2 the heaped cluster became flat."], "structures_in_r²SCAN+rVV10": {"surface_cell_ang": [[13.16, 0.0], [-6.58, 11.4]], "flat": {"shape": "a line", "raised_atoms": 0, "distances_between_neighbours_ang": [3.58], "each_atom's_nearest_in_the_slab_ang": ["N 2.07, N 2.10, N 2.24", "N 2.13, N 2.29, N 2.34"], "heights_over_the_clean_slab's_highest_atom_but_H_ang": [-0.04, 0.55], "largest_move_of_a_slab_atom_but_H_ang": 0.47, "bader_charge_e": 3.36, "atoms'_Hirshfeld_moments_muB": [0.1, 0.0], "moment_of_the_cell_muB": 0.0, "highest_filled_and_lowest_empty_level_on_the_mesh_from_the_vacuum_eV": [-4.65, -2.9], "binding_within_the_cluster_lifted_off_and_frozen_eV": 0.13, "binding_of_that_frozen_cluster_to_the_slab_eV": 6.88, "distance_to_its_periodic_image_ang": 9.7, "atoms_from_its_middle_ang": ["Mg -1.73 -0.35 -0.29", "Mg 1.73 0.35 0.29"], "nearest_slab_atoms_ang": ["N -1.97 1.70 -0.51", "N -3.50 -1.45 -0.53", "N 2.77 2.04 -0.49", "N 0.31 -1.25 -0.52", "N 2.59 -0.32 -1.78", "Si -0.28 1.83 -0.33", "Si 0.86 -0.53 -2.00", "Si -0.53 -2.74 -0.46", "N 0.25 1.09 -1.98", "Si 3.34 1.27 -1.92", "Si -4.60 -0.26 -0.80", "N -1.50 -2.74 -1.95", "Si -3.23 -2.50 -1.88", "N -4.07 0.77 -2.03", "Si -2.90 2.08 -1.88", "Si 2.03 3.48 -0.73"]}, "heaped": {"shape": "a line", "raised_atoms": 1, "distances_between_neighbours_ang": [2.96], "each_atom's_nearest_in_the_slab_ang": ["Si 3.45", "N 2.17, N 2.21, N 2.49"], "heights_over_the_clean_slab's_highest_atom_but_H_ang": [3.13, 0.64], "largest_move_of_a_slab_atom_but_H_ang": 0.51, "bader_charge_e": 1.7, "atoms'_Hirshfeld_moments_muB": [0.1, -0.1], "moment_of_the_cell_muB": 0.0, "highest_filled_and_lowest_empty_level_on_the_mesh_from_the_vacuum_eV": [-4.24, -3.33], "binding_within_the_cluster_lifted_off_and_frozen_eV": 0.0, "binding_of_that_frozen_cluster_to_the_slab_eV": 3.55, "distance_to_its_periodic_image_ang": 11.8, "atoms_from_its_middle_ang": ["Mg 0.30 -0.74 1.25", "Mg -0.30 0.74 -1.25"], "nearest_slab_atoms_ang": ["N -2.30 0.85 -2.09", "N 1.71 0.54 -2.14", "N -0.19 1.84 -3.47", "Si -0.45 -1.78 -1.96", "Si 0.84 0.41 -3.63", "N -0.19 -0.94 -3.61", "Si -1.92 1.67 -3.55", "Si -3.13 -0.55 -2.34"]}}, "states_in_HSE06+D3(BJ)": {"flat": {"moment_of_the_cell_muB": 0.0, "highest_filled_and_lowest_empty_level_on_the_mesh_from_the_vacuum_eV": [-4.98, -2.76]}, "heaped": {"moment_of_the_cell_muB": 0.0, "highest_filled_and_lowest_empty_level_on_the_mesh_from_the_vacuum_eV": [-4.45, -3.02]}, "clean slab": {"band_edges_from_the_vacuum_on_a_3x3_mesh_through_Gamma_eV": [-6.75, -3.02]}, "D3's_part_of_heaped_less_flat_which_can_jump_with_coordination_eV": 0.19}, "lone_adatom": {"binding_against_the_free_atom_eV": {"r²SCAN+rVV10": 3.62, "PBEsol": 3.15, "rev-vdW-DF2": 2.87, "HSE06+D3(BJ)": 3.5}, "in_r²SCAN+rVV10": {"each_atom's_nearest_in_the_slab_ang": ["N 2.09, N 2.09, N 2.13"], "heights_over_the_clean_slab's_highest_atom_but_H_ang": [0.04], "largest_move_of_a_slab_atom_but_H_ang": 0.37, "bader_charge_e": 1.71, "atoms'_Hirshfeld_moments_muB": [0.1], "moment_of_the_cell_muB": 2.0, "highest_filled_and_lowest_empty_level_on_the_mesh_from_the_vacuum_eV": [-5.11, -3.42]}}, "free_atom's_unpaired_electrons": {"r²SCAN+rVV10": 0.0, "PBEsol": 0.0, "rev-vdW-DF2": 0.0, "HSE06+D3(BJ)": 0.0}, "bulk_metal_cohesive_energy_eV": {"r²SCAN+rVV10": 1.82, "PBEsol": 1.72, "rev-vdW-DF2": 1.37}, "clean_slab_in_r²SCAN+rVV10": {"band_edges_from_the_vacuum_on_a_3x3_mesh_through_Gamma_eV": [-6.19, -3.34]}, "notes_on_the_results": {"doubts": ["The lone adatom is only metastable. A separate search found one that stretches or opens a bond of the surface, and is more strongly bound by 0.56 eV in r²SCAN+rVV10 (13% of its binding), 0.80 eV in PBEsol (20% of its binding) and 0.49 eV in rev-vdW-DF2 (15% of its binding)."]}, "run_times": ["relaxations with a learned potential, and not DFT, 5 runs (124 to 125 atoms): 1 to 13 s each on one shared H100.", "search for a cluster's structures on the learned potential PET-MAD-S v1.6.0, 2 runs (124 to 125 atoms): 397 to 1,113 s each on 8 vCPUs (AMD EPYC).", "search for a cluster's structures on the learned potential PET-OMat-S v1.0.0, 2 runs (124 to 125 atoms): 228 to 496 s each on 8 vCPUs (AMD EPYC).", "r²SCAN+rVV10 points of a first look at a cluster, in the DFT code, 8 runs (124 to 125 atoms): 9 to 19 s each on one H100.", "r²SCAN+rVV10 points of a first look at a cluster (first steps chosen on PET-MAD-S v1.6.0, corrected to them), in the DFT code, 4 runs (124 to 125 atoms): 20 to 47 s each on one H100.", "r²SCAN+rVV10 points of a first look at a cluster (first steps chosen on PET-OMat-S v1.0.0, corrected to them), in the DFT code, 8 runs (124 to 125 atoms): 18 to 25 s each on one H100.", "r²SCAN+rVV10 points that relax a cluster (first steps chosen on PET-OMat-S v1.0.0, corrected to them), in the DFT code, 6 runs (124 to 125 atoms): 15 to 41 s each on one H100.", "r²SCAN+rVV10 points that relax a cluster, in the DFT code, 3 runs (124 to 125 atoms): 8 to 10 s each on one H100.", "r²SCAN+rVV10 points that relax a cluster, with the search for lower states, in the DFT code, 4 runs (124 to 125 atoms): 17 to 37 s each on one H100.", "r²SCAN+rVV10 points that relax a cluster, with the search for lower states (first steps chosen on PET-OMat-S v1.0.0, corrected to them), in the DFT code, 2 runs (125 atoms): 23 to 52 s each on one H100.", "search for a cluster's structures at the lone adatom's depth, on the learned potential PET-MAD-S v1.6.0 (125 atoms): 132 s on 16 vCPUs (AMD EPYC).", "search for a cluster's structures at the lone adatom's depth, on the learned potential PET-OMat-S v1.0.0 (125 atoms): 63 s on 16 vCPUs (AMD EPYC).", "PBEsol points that relax a cluster, with the search for lower states, in the DFT code, 2 runs (124 to 125 atoms): 22 to 25 s each on one H100.", "rev-vdW-DF2 points that relax a cluster, with the search for lower states, in the DFT code, 2 runs (124 to 125 atoms): 28 s each on one H100.", "HSE06+D3(BJ) single point of a cluster on its slab, with the search for lower states, in the DFT code, 4 runs (124 to 125 atoms): 42 to 73 s each on one H100.", "r²SCAN+rVV10 single points of a cluster lifted off its slab, with the search for lower states, in the DFT code, 2 runs (2 atoms): 9 to 10 s each on one H100.", "PBEsol points that relax a cluster, with the search for lower states (first steps chosen on PET-OMat-S v1.0.0, corrected to them), in the DFT code (125 atoms): 33 s on one H100.", "rev-vdW-DF2 points that relax a cluster, with the search for lower states (first steps chosen on PET-OMat-S v1.0.0, corrected to them), in the DFT code (125 atoms): 72 s on one H100.", "r²SCAN+rVV10 relaxation of a clean slab (123 atoms): 102 s on 16 vCPUs (AMD EPYC).", "test of whether clusters break a slab's bonds, on the learned potential PET-MAD-S v1.6.0 (127 atoms): 254 s on 4 vCPUs (Intel Xeon).", "test of whether clusters break a slab's bonds, on the learned potential PET-OMat-S v1.0.0 (127 atoms): 129 s on 4 vCPUs (Intel Xeon).", "drawing of a cluster's random starts, 14 runs (124 to 129 atoms): 2 to 5 s each on 4 vCPUs (AMD EPYC, Intel Xeon).", "r²SCAN+rVV10 points that relax a cluster (first steps chosen on PET-MAD-S v1.6.0, corrected to them), in the DFT code (124 atoms): 20 s on one H100.", "r²SCAN+rVV10 points that relax a cluster, with the search for lower states (first steps chosen on PET-MAD-S v1.6.0, corrected to them), in the DFT code (124 atoms): 24 s on one H100.", "PBEsol relaxation of a clean slab, 2 runs (123 atoms): 16 to 69 s each on 16 vCPUs (AMD EPYC).", "PBEsol points that relax a cluster, with the search for lower states (first steps chosen on PET-MAD-S v1.6.0, corrected to them), in the DFT code (124 atoms): 25 s on one H100.", "rev-vdW-DF2 relaxation of a clean slab, 2 runs (123 atoms): 26 to 96 s each on 16 vCPUs (AMD EPYC).", "rev-vdW-DF2 points that relax a cluster, with the search for lower states (first steps chosen on PET-MAD-S v1.6.0, corrected to them), in the DFT code (124 atoms): 28 s on one H100.", "r²SCAN+rVV10 single point of a clean slab, with the search for lower states, in the DFT code (123 atoms): 106 s on 16 vCPUs (AMD EPYC).", "r²SCAN+rVV10 states of a free atom in the DFT code (1 atoms): 47 s on 8 vCPUs (AMD EPYC).", "r²SCAN+rVV10 relaxation of a bulk metal in the DFT code (2 atoms): 13 s on 8 vCPUs (AMD EPYC).", "r²SCAN+rVV10 single point of a clean slab, for its band edges, in the DFT code (123 atoms): 8 s on one H200.", "PBEsol single point of a clean slab, with the search for lower states, in the DFT code (123 atoms): 71 s on 16 vCPUs (AMD EPYC).", "PBEsol states of a free atom in the DFT code (1 atoms): 8 s on 8 vCPUs (AMD EPYC).", "PBEsol relaxation of a bulk metal in the DFT code (2 atoms): 9 s on 8 vCPUs (AMD EPYC).", "rev-vdW-DF2 single point of a clean slab, with the search for lower states, in the DFT code (123 atoms): 98 s on 16 vCPUs (AMD EPYC).", "rev-vdW-DF2 states of a free atom in the DFT code (1 atoms): 17 s on 8 vCPUs (AMD EPYC).", "rev-vdW-DF2 relaxation of a bulk metal in the DFT code (2 atoms): 11 s on 8 vCPUs (AMD EPYC).", "HSE06+D3(BJ) single point of a clean slab, with the search for lower states, in the DFT code (123 atoms): 38 s on one H100.", "HSE06+D3(BJ) states of a free atom in the DFT code (1 atoms): 50 s on 8 vCPUs (AMD EPYC 9755).", "HSE06+D3(BJ) single point of a clean slab, for its band edges, in the DFT code (123 atoms): 11 s on one H100."]}